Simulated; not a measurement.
{"material": "Fm-3m PbS(100) on P-3m1 Ag₂BaS₂(10-11)", "family": "junctions of semiconductors and insulators", "design": {"substrate": "Ag2BaS2", "film": "PbS", "fit": 1}, "method": "One abrupt interface between two stoichiometric slabs in vacuum, at 0 K, with the film strained to the substrate. Indices are on the axes of each space group's standard setting. Each crystal was relaxed beforehand in r²SCAN+rVV10 in VASP. The learned potential PET-MAD ranked its faces and endings, and with D3 chose the arrangement, and but for magnetic metals and some other magnets set the film's thinning and inner displacements and each slab's far face, which DFT holds as they are. r²SCAN+rVV10 in our DFT code (PAW, 480 eV, dipole correction) relaxed up to 6 Å on each side of the interface, and the same atoms of each slab alone, for up to three pairs of endings. The values are those of the pair with the highest work of separation less the cost of its two cuts, which is the potential's. Band edges are those of the unstrained bulk crystals in HSE06, plus any spin–orbit shift, lined up by the atoms' potentials in each slab's middle, and followed to the interface along any field there. The spin–orbit shifts of PbS are HSE06's own, on that build. They're how far the whole zone's edges move, against the mean potential, when the coupling is turned on. The spin–orbit shifts of Ag₂BaS₂ are from r²SCAN in VASP.", "check_against_measurements": {"summary": "The valence offsets were compared with published measurements on 103 pairs, whatever face was measured, and the conduction offsets on 40, many of them derived from measured gaps. They were 0.91 and 0.93 eV off (root mean square). Half of the valence offsets were within 0.38 eV, but 19 missed by over 1 eV, and the worst by 3.9 eV. Sorted afterwards, those with a face that is said to be made neutral by a partly filled plane, or with a warning of a field, did no better than predicting no change, and those with a gap of over 6 eV were about 1.2 eV off. The work and the dipole are unchecked. About a fifth of the library was added after this comparison: most of its magnets, ordered alloys and semimetals, every crystal of over 24 atoms, and those with Pr, Nd or a noble gas.", "properties": {"valence offset": {"bar": "missed, with a mean error in a change of 0.92 eV, against a bar of 0.35 and 1.76 for predicting no change", "least_change_taken_as_resolved": "0.95 eV"}, "conduction offset": {"bar": "missed, with a mean error in a change of 0.70 eV, against a bar of 0.35 and 1.42 for predicting no change", "least_change_taken_as_resolved": "0.95 eV"}}}, "known_limit": "Our DFT code often warns that a k-mesh, which is shifted off Γ, lacks the crystal's symmetry. For 107 bulk crystals with that warning, the HSE06 gaps were within 0.1 eV of VASP's. Its effect on the slabs is untested.", "warnings": ["Nothing tests how far the two crystals would react in time, or whether this interface could be grown. Other faces, endings or oxygen contents can give very different values."], "caution": "Some of these results are doubtful; see the notes after them.", "substrate": {"formula": "Ag2BaS2", "space_group": "P-3m1", "lattice_lengths_A": [4.353, 4.353, 7.203], "face": "(10-11)", "cells_in_the_ending": 1, "outer_planes_before_relaxing": "Ag, BaS at 0.8 Å, S at 1.2 Å, Ag at 1.9 Å", "on_the_relaxed_bare_face": "each element's outermost atom lies at a depth of 0.0 Å for S, 0.2 Å for Ag and 0.3 Å for Ba", "hse06_gap_eV": 1.99, "r2scan_rvv10_gap_without_spin_orbit_coupling_eV": 1.36, "spin_orbit_coupling_included": true, "bare_ionisation_energy_eV": 4.83, "bare_electron_affinity_eV": 2.84}, "film": {"formula": "PbS", "space_group": "Fm-3m", "lattice_lengths_A": [5.944, 5.944, 5.944], "face": "(100)", "cells_in_the_ending": 1, "outer_planes_before_relaxing": "PbS, PbS at 3.0 Å", "on_the_relaxed_bare_face": "each element's outermost atom lies at a depth of 0.0 Å for Pb and 0.0 Å for S", "note": "The lattice lengths are the unstrained crystal's, and the bare levels the strained film's.", "hse06_gap_eV": 0.3, "r2scan_rvv10_gap_without_spin_orbit_coupling_eV": 0.59, "spin_orbit_coupling_included": true, "bare_ionisation_energy_eV": 4.42, "bare_electron_affinity_eV": 4.12}, "fit": "4 cells of PbS(100) on 2 of Ag₂BaS₂(10-11), with [011] along [1-210], in 70.8 Å² and 134 atoms; the film is strained by +3.5% and −3.3% in the plane and +0.2% along its normal", "values": {"valence_offset_eV": 0.72, "conduction_offset_eV": -0.96, "work_of_separation_J_per_m2": 0.66, "shortest_distance_across_A": 2.7, "interface_dipole_eV": 0.31, "alignment": "straddling (type I), with the lower conduction edge in PbS and the higher valence edge in PbS"}, "standard_errors": {}, "definitions": {"valence_offset_eV": "The film's valence edge less the substrate's.", "conduction_offset_eV": "The film's conduction edge less the substrate's.", "work_of_separation_J_per_m2": "The energy to part the interface into two relaxed slabs, with the film still strained.", "shortest_distance_across_A": "The shortest distance between an atom of the substrate and one of the film.", "interface_dipole_eV": "How far joining raises the film's levels against the substrate's, from where a common vacuum level puts them."}, "search": ["the learned potential PET-MAD, with D3's dispersion, relaxed 32 placings, and has a work of separation of 0.67 J/m² for this one", "Ag₂BaS₂ ends, before relaxing and in one cell of its face, in Ag, BaS at 0.8 Å, S at 1.2 Å, Ag at 1.9 Å", "PbS ends, before relaxing and in one cell of its face, in PbS, PbS at 3.0 Å"], "other_endings": [], "bonding": "shortest distance across 2.70 Å (S–Ag, the film's atom first); contacts within 1.17 times their covalent radii and 0.7 Å of both atoms' shortest: S–Ag 2.8 per nm² at 2.70 Å, S–Ba 2.8 per nm² at 3.21–3.22 Å, Pb–Ag 2.8 per nm² at 3.30–3.32 Å", "structure": {"cell_A": [[4.353, 0.0, 0.0], [0.0, 16.259, 0.0], [0.0, 0.0, 57.6]], "symbols": "Ag S Ba S Ag Ag S Ba S Ag Ag S Ba S Ag Ag S Ba S Ag Ag S Ba S Ag Ag S Ba S Ag Ag S Ba S Ag Ag S Ba S Ag Ag S Ba S Ag Ag S Ba S Ag Ag S Ba S Ag Ag S Ba S Ag Ag S Ba S Ag Ag S Ba S Ag Pb S Pb S Pb S Pb S Pb S Pb S Pb S Pb S Pb S Pb S Pb S Pb S Pb S Pb S Pb S Pb S Pb S Pb S Pb S Pb S Pb S Pb S Pb S Pb S Pb S Pb S Pb S Pb S Pb S Pb S Pb S Pb S", "substrate_atoms": 70, "positions_from_the_learned_potential_A": [[4.35, 2.37, 6.79], [2.18, 3.65, 6.6], [4.35, 5.8, 6.86], [2.17, 7.98, 7.23], [2.18, 1.09, 8.11], [2.18, 3.97, 9.2], [4.35, 5.31, 9.98], [2.17, 7.5, 10.31], [2.18, 1.63, 10.62], [0.0, 2.96, 11.28], [4.35, 5.7, 12.68], [2.18, 7.05, 13.39], [2.18, 1.14, 13.65], [4.35, 3.35, 13.91], [2.18, 4.71, 14.62], [2.18, 7.45, 16.02], [2.18, 0.67, 16.73], [0.0, 2.89, 16.99], [2.18, 5.1, 17.25], [0.0, 6.45, 17.96], [2.18, 1.07, 19.36], [0.0, 2.42, 20.07], [2.18, 4.63, 20.33], [4.35, 6.85, 20.59], [0.0, 0.07, 21.3], [4.35, 2.81, 22.7], [2.23, 4.17, 23.39], [0.07, 6.39, 23.69], [4.27, 0.45, 23.96], [2.09, 1.77, 24.61], [2.26, 4.64, 25.95], [0.19, 5.94, 26.78], [4.13, 0.02, 27.1], [1.95, 2.22, 27.2], [4.15, 3.55, 27.79], [2.18, 10.5, 6.79], [4.35, 11.78, 6.6], [2.18, 13.93, 6.86], [4.35, 16.11, 7.23], [4.35, 9.22, 8.11], [4.35, 12.1, 9.2], [2.18, 13.44, 9.98], [4.35, 15.63, 10.31], [4.35, 9.76, 10.62], [2.18, 11.09, 11.28], [2.18, 13.83, 12.68], [0.0, 15.18, 13.39], [0.0, 9.27, 13.65], [2.18, 11.48, 13.91], [0.0, 12.84, 14.62], [4.35, 15.58, 16.02], [0.0, 8.8, 16.73], [2.18, 11.02, 16.99], [4.35, 13.23, 17.25], [2.18, 14.58, 17.96], [4.35, 9.2, 19.36], [2.18, 10.55, 20.07], [-0.0, 12.76, 20.33], [2.18, 14.98, 20.59], [2.18, 8.2, 21.3], [2.18, 10.94, 22.7], [4.31, 12.29, 23.39], [2.11, 14.51, 23.69], [2.27, 8.58, 23.96], [0.09, 9.9, 24.62], [4.29, 12.77, 25.95], [2.02, 14.07, 26.78], [2.42, 8.15, 27.1], [0.26, 10.36, 27.2], [2.41, 11.68, 27.81], [3.29, 16.22, 51.0], [1.12, 2.0, 50.96], [1.11, 2.0, 48.19], [3.29, 16.22, 48.23], [3.28, 16.22, 45.08], [1.11, 2.0, 45.08], [1.11, 2.0, 42.1], [3.28, 16.22, 42.1], [3.28, 16.22, 39.12], [1.11, 2.0, 39.12], [1.11, 2.0, 36.15], [3.28, 16.22, 36.15], [3.33, 16.23, 33.12], [1.14, 2.0, 33.15], [1.35, 2.01, 30.22], [3.34, 16.22, 30.21], [3.29, 12.15, 51.0], [1.12, 14.19, 50.96], [1.11, 14.19, 48.19], [3.29, 12.16, 48.23], [3.28, 12.16, 45.08], [1.11, 14.19, 45.08], [1.11, 14.19, 42.1], [3.28, 12.16, 42.1], [3.28, 12.16, 39.12], [1.11, 14.19, 39.12], [1.11, 14.19, 36.15], [3.28, 12.16, 36.15], [3.25, 12.15, 33.15], [1.13, 14.2, 33.03], [1.22, 14.15, 30.19], [3.27, 12.2, 30.29], [3.29, 8.09, 51.0], [1.12, 10.13, 50.96], [1.11, 10.13, 48.19], [3.29, 8.09, 48.23], [3.28, 8.09, 45.08], [1.11, 10.13, 45.08], [1.11, 10.13, 42.1], [3.28, 8.09, 42.1], [3.28, 8.09, 39.12], [1.11, 10.13, 39.12], [1.11, 10.13, 36.15], [3.28, 8.09, 36.15], [3.23, 8.1, 33.12], [1.09, 10.13, 33.14], [0.85, 10.14, 30.22], [3.24, 8.09, 30.21], [3.29, 4.03, 51.0], [1.12, 6.06, 50.96], [1.11, 6.06, 48.19], [3.29, 4.03, 48.23], [3.28, 4.03, 45.08], [1.11, 6.06, 45.08], [1.11, 6.06, 42.1], [3.28, 4.03, 42.1], [3.28, 4.03, 39.12], [1.11, 6.06, 39.12], [1.11, 6.06, 36.15], [3.28, 4.03, 36.15], [3.31, 4.02, 33.15], [1.1, 6.07, 33.03], [0.97, 6.02, 30.18], [3.31, 4.06, 30.28]], "relaxed_positions_A": [[4.35, 2.37, 6.79], [2.18, 3.65, 6.6], [4.35, 5.8, 6.86], [2.17, 7.98, 7.23], [2.18, 1.09, 8.11], [2.18, 3.97, 9.2], [4.35, 5.31, 9.98], [2.17, 7.5, 10.31], [2.18, 1.63, 10.62], [0.0, 2.96, 11.28], [4.35, 5.7, 12.68], [2.18, 7.05, 13.39], [2.18, 1.14, 13.65], [4.35, 3.35, 13.91], [2.18, 4.71, 14.62], [2.18, 7.45, 16.02], [2.18, 0.67, 16.73], [0.0, 2.89, 16.99], [2.18, 5.1, 17.25], [0.0, 6.45, 17.96], [2.18, 1.07, 19.36], [0.0, 2.42, 20.07], [2.18, 4.63, 20.33], [4.35, 6.85, 20.59], [0.0, 0.07, 21.3], [4.35, 2.81, 22.7], [2.22, 4.17, 23.41], [0.07, 6.39, 23.68], [4.27, 0.46, 23.96], [2.08, 1.79, 24.6], [2.23, 4.65, 25.96], [0.18, 5.96, 26.8], [4.12, 0.04, 27.09], [1.94, 2.24, 27.21], [4.14, 3.57, 27.75], [2.18, 10.5, 6.79], [4.35, 11.78, 6.6], [2.18, 13.93, 6.86], [4.35, 16.11, 7.23], [4.35, 9.22, 8.11], [4.35, 12.1, 9.2], [2.18, 13.44, 9.98], [4.35, 15.63, 10.31], [4.35, 9.76, 10.62], [2.18, 11.09, 11.28], [2.18, 13.83, 12.68], [0.0, 15.18, 13.39], [0.0, 9.27, 13.65], [2.18, 11.48, 13.91], [0.0, 12.84, 14.62], [4.35, 15.58, 16.02], [0.0, 8.8, 16.73], [2.18, 11.02, 16.99], [4.35, 13.23, 17.25], [2.18, 14.58, 17.96], [4.35, 9.2, 19.36], [2.18, 10.55, 20.07], [0.0, 12.76, 20.33], [2.18, 14.98, 20.59], [2.18, 8.2, 21.3], [2.18, 10.94, 22.7], [4.31, 12.3, 23.41], [2.11, 14.52, 23.69], [2.27, 8.59, 23.96], [0.1, 9.92, 24.61], [4.3, 12.78, 25.96], [2.0, 14.09, 26.81], [2.42, 8.17, 27.1], [0.26, 10.37, 27.21], [2.42, 11.7, 27.76], [3.29, 16.22, 50.97], [1.12, 1.99, 50.93], [1.11, 1.99, 48.16], [3.29, 16.22, 48.2], [3.29, 16.22, 45.05], [1.11, 1.99, 45.05], [1.11, 1.99, 42.07], [3.29, 16.22, 42.07], [3.29, 16.22, 39.09], [1.11, 1.99, 39.09], [1.11, 1.99, 36.12], [3.29, 16.22, 36.12], [3.34, 16.21, 33.1], [1.14, 1.99, 33.13], [1.36, 2.0, 30.21], [3.34, 16.2, 30.2], [3.29, 12.15, 50.97], [1.12, 14.19, 50.93], [1.11, 14.19, 48.16], [3.29, 12.15, 48.2], [3.29, 12.15, 45.05], [1.11, 14.19, 45.05], [1.11, 14.19, 42.07], [3.29, 12.15, 42.07], [3.29, 12.15, 39.09], [1.11, 14.19, 39.09], [1.11, 14.19, 36.12], [3.29, 12.15, 36.12], [3.25, 12.15, 33.13], [1.13, 14.19, 33.03], [1.24, 14.14, 30.15], [3.27, 12.17, 30.28], [3.29, 8.09, 50.97], [1.12, 10.12, 50.93], [1.11, 10.12, 48.16], [3.29, 8.09, 48.2], [3.29, 8.09, 45.05], [1.11, 10.12, 45.05], [1.11, 10.12, 42.07], [3.29, 8.09, 42.07], [3.29, 8.09, 39.09], [1.11, 10.12, 39.09], [1.11, 10.12, 36.12], [3.29, 8.09, 36.12], [3.23, 8.08, 33.1], [1.08, 10.12, 33.13], [0.85, 10.13, 30.21], [3.25, 8.07, 30.21], [3.29, 4.02, 50.97], [1.12, 6.06, 50.93], [1.11, 6.06, 48.16], [3.29, 4.02, 48.2], [3.29, 4.02, 45.05], [1.11, 6.06, 45.05], [1.11, 6.06, 42.07], [3.29, 4.02, 42.07], [3.29, 4.02, 39.09], [1.11, 6.06, 39.09], [1.11, 6.06, 36.12], [3.29, 4.02, 36.12], [3.31, 4.02, 33.13], [1.09, 6.06, 33.02], [0.96, 6.01, 30.15], [3.32, 4.03, 30.28]], "largest_force_eV_per_A": 0.043}, "notes_on_the_results": {"warnings": ["Spin–orbit coupling may close or invert PbS's gap, so its edges may be out by a few tenths of an eV.", "The comparison with measurements had no search of the whole zone, and took every spin–orbit shift from r²SCAN, so it doesn't test how the edges of PbS are found here."]}, "run_times": ["structure search with the learned potential PET-MAD and D3 (134 atoms): 160 s on 16 vCPUs (AMD EPYC).", "r²SCAN+rVV10 potentials and edges of a bulk crystal in our DFT code, 2 runs (2 to 5 atoms): 5 to 6 s each on 16 vCPUs (AMD EPYC).", "HSE06 band edges of a bulk crystal in our DFT code, 2 runs (2 to 5 atoms): 7 to 8 s each on 16 vCPUs (AMD EPYC).", "r²SCAN+rVV10 relaxation of a slab in our DFT code, 3 runs (64 to 134 atoms): 33 to 235 s each on 16 vCPUs (AMD EPYC).", "r²SCAN+rVV10 single point of a slab in our DFT code, 3 runs (64 to 134 atoms): 37 to 208 s each on 16 vCPUs (AMD EPYC).", "HSE06 band edges of Ag₂BaS₂, at listed points and over the zone, in our DFT code (5 atoms): 13 s on 16 vCPUs (Intel Xeon).", "HSE06 band edges of PbS, at listed points and over the zone, in our DFT code (2 atoms): 9 s on 16 vCPUs (AMD EPYC).", "HSE06 band edges of PbS over the zone, without and with spin–orbit coupling, each started from r²SCAN, in our DFT code (2 atoms): 54 s on 16 vCPUs (Intel Xeon)."]}